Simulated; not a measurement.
{"material": "amorphous Si₆₃Al₂₁Ta₁₆ oxide", "family": "silicate, aluminate and oxynitride glasses", "design": {"Al": 21, "Mg": 0, "Sr": 0, "La": 0, "Y": 0, "Sc": 0, "Ta": 16, "Ti": 0, "nitrogen": 0}, "nominal_atomic_percent": {"Si": 21.18, "Al": 7.06, "Ta": 5.38, "O": 66.39}, "method": "One small cell of this glass, which a learned potential quenched from the melt. r²SCAN in the DFT code relaxed the atoms without spin, in a cell whose volume the potential had set, and HSE06 was run on the result. A gap lies between a cell's highest filled and lowest empty levels at Γ, so tail and defect states count. The formation energy is from the elements' crystals and O₂ and N₂ molecules, with no correction. The quench is many orders of magnitude faster than any real melt's, and the glass has no hydrogen or pores, so a deposited film may be denser or lighter. This composition may crystallise or unmix when it is really melted.", "check_against_measurements": "None of these values has been checked against measurements.", "atoms_in_the_cell": {"Al": 6, "O": 53, "Si": 17, "Ta": 4}, "shows_crystalline_order": false, "formation_energy_ev_per_atom": -2.955, "r2scan_gap_ev": 4.042, "hse06_gap_ev": 5.221, "relaxation": {"converged": true, "steps": 13, "energy_change_ev": -0.187, "largest_force_left_ev_per_angstrom": 0.041}, "structure_from_the_learned_potential": {"cubic_cell_side_angstrom": 10.708, "positions_angstrom": {"Al": [[8.637, 1.645, 6.796], [0.278, 6.527, 6.58], [0.108, 2.918, 3.237], [1.5, 4.291, 7.391], [9.048, 4.595, 5.956], [2.494, 8.188, 4.707]], "O": [[7.131, 2.061, 3.147], [7.418, 9.983, 10.202], [9.908, 7.437, 7.583], [9.83, 1.463, 2.973], [3.956, 1.261, 5.2], [8.429, 4.306, 0.214], [10.327, 7.391, 2.726], [7.734, 0.498, 7.754], [3.578, 7.103, 5.548], [2.931, 9.686, 5.393], [4.674, 8.955, 1.689], [3.148, 9.676, 10.141], [1.339, 9.996, 8.142], [5.669, 10.124, 5.749], [6.226, 4.428, 2.773], [10.338, 1.365, 7.261], [3.289, 8.088, 8.079], [2.478, 8.434, 2.994], [4.451, 2.397, 2.617], [5.473, 6.853, 3.146], [8.244, 0.804, 5.145], [9.335, 8.479, 0.52], [9.402, 3.221, 4.577], [6.895, 7.872, 1.073], [3.856, 10.622, 7.648], [1.219, 1.424, 9.491], [7.956, 3.305, 6.656], [9.765, 10.659, 9.365], [1.223, 8.32, 0.76], [4.749, 5.864, 7.568], [1.966, 6.037, 7.234], [4.992, 3.399, 6.363], [6.404, 5.343, 5.261], [10.405, 6.105, 0.436], [0.807, 7.605, 5.151], [2.551, 2.756, 0.65], [9.564, 6.147, 5.063], [4.084, 4.706, 4.108], [2.713, 0.43, 1.898], [2.176, 3.76, 8.868], [7.911, 5.768, 7.246], [1.925, 2.63, 3.285], [6.718, 9.071, 3.528], [0.156, 3.585, 10.445], [6.22, 2.888, 0.697], [10.353, 4.185, 2.189], [2.163, 3.437, 6.031], [7.542, 8.344, 6.675], [7.775, 7.557, 9.237], [8.035, 1.893, 9.906], [10.584, 4.754, 6.885], [9.142, 8.814, 4.618], [6.553, 3.976, 8.975]], "Si": [[8.315, 7.308, 7.716], [3.462, 6.801, 7.112], [0.309, 0.516, 8.491], [1.554, 2.892, 10.051], [9.988, 4.555, 0.68], [4.099, 10.554, 6.022], [5.943, 8.192, 2.356], [7.852, 8.455, 10.601], [5.555, 5.419, 3.881], [8.579, 1.886, 3.891], [10.533, 7.578, 1.113], [7.321, 3.302, 10.264], [2.9, 2.04, 2.064], [6.017, 2.921, 2.283], [2.894, 9.613, 8.533], [8.193, 0.392, 9.307], [10.057, 7.517, 4.293]], "Ta": [[7.417, 9.563, 5.227], [3.644, 3.095, 5.044], [2.82, 9.312, 1.368], [6.204, 4.638, 7.174]]}}, "structure_relaxed_by_dft": {"cubic_cell_side_angstrom": 10.708, "positions_angstrom": {"Al": [[8.635, 1.702, 6.806], [0.3, 6.55, 6.758], [0.174, 2.781, 3.069], [1.503, 4.25, 7.359], [9.215, 4.45, 5.683], [2.405, 8.179, 4.771]], "O": [[7.217, 1.982, 3.069], [7.398, 10.127, 10.296], [9.824, 7.431, 7.616], [9.881, 1.32, 2.881], [3.875, 1.244, 5.242], [8.499, 4.338, 0.089], [10.345, 7.415, 2.794], [7.668, 0.578, 7.734], [3.435, 7.023, 5.589], [2.911, 9.626, 5.531], [4.634, 8.854, 1.745], [3.117, 9.667, 10.172], [1.358, 10.061, 8.143], [5.637, 10.166, 5.775], [6.337, 4.351, 2.799], [10.323, 1.429, 7.31], [3.272, 8.113, 8.076], [2.401, 8.538, 3.084], [4.529, 2.349, 2.484], [5.541, 6.786, 3.142], [8.29, 0.809, 5.137], [9.365, 8.633, 0.655], [9.532, 3.118, 4.442], [6.947, 7.98, 1.17], [3.878, 10.646, 7.709], [0.992, 1.393, 9.666], [8.044, 3.394, 6.552], [9.688, 10.504, 9.216], [1.234, 8.317, 0.813], [4.705, 5.843, 7.598], [1.933, 6.021, 7.428], [4.937, 3.414, 6.373], [6.378, 5.33, 5.282], [10.329, 6.196, 0.487], [0.705, 7.507, 5.242], [2.563, 2.75, 0.579], [9.344, 6.048, 4.92], [4.143, 4.64, 4.05], [2.737, 0.43, 1.862], [2.26, 3.463, 8.671], [7.613, 5.975, 7.49], [1.977, 2.595, 3.183], [6.652, 9.075, 3.61], [0.318, 3.863, 10.238], [6.348, 2.866, 0.646], [10.396, 4.043, 2.031], [2.109, 3.555, 5.889], [7.494, 8.49, 6.796], [7.827, 7.754, 9.359], [8.22, 1.934, 9.833], [10.597, 4.776, 6.791], [9.047, 8.728, 4.7], [6.58, 3.87, 8.907]], "Si": [[8.237, 7.434, 7.831], [3.424, 6.786, 7.171], [0.261, 0.505, 8.513], [1.566, 2.864, 9.981], [10.043, 4.606, 0.575], [4.064, 10.557, 6.081], [5.944, 8.175, 2.42], [7.888, 8.623, 0.013], [5.606, 5.345, 3.862], [8.657, 1.78, 3.807], [10.523, 7.642, 1.189], [7.415, 3.291, 10.191], [2.963, 2.032, 1.976], [6.102, 2.868, 2.227], [2.897, 9.637, 8.566], [8.183, 0.409, 9.27], [9.963, 7.436, 4.346]], "Ta": [[7.389, 9.608, 5.289], [3.653, 3.097, 5.073], [2.81, 9.299, 1.408], [6.219, 4.709, 7.183]]}}, "run_times": ["a learned potential's quench at 7 K/ps in LAMMPS, 4 melts to a run, 4 runs (401 to 402 atoms): 3,712 to 3,845 s each on 4 vCPUs (AMD EPYC).", "a learned potential's quench of 6 small cells in LAMMPS (80 atoms): 213 s on 4 vCPUs (AMD EPYC).", "r²SCAN relaxation, 6 runs (80 to 81 atoms): 29 to 104 s each on 16 vCPUs (AMD EPYC, Intel Xeon).", "r²SCAN single point, 6 runs (80 to 81 atoms): 7 to 15 s each on 16 vCPUs (AMD EPYC, Intel Xeon).", "HSE06 single point, 6 runs (80 to 81 atoms): 13 to 20 s each on 16 vCPUs (AMD EPYC, Intel Xeon)."]}